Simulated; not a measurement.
{"material": "P3₁12 V₆C₅(0001) on Pbcn CaB₂O₄(101)", "family": "metals on semiconductors and insulators", "design": {"substrate": "CaB2O4", "film": "V6C5", "fit": 1}, "method": "One abrupt interface between two stoichiometric slabs in vacuum, at 0 K, with the film strained to the substrate. Indices are on the axes of each space group's standard setting. Each crystal was relaxed beforehand in r²SCAN+rVV10 in VASP. The learned potential PET-MAD ranked its faces and endings, and with D3 chose the arrangement, and but for magnetic metals and some other magnets set the film's thinning and inner displacements and each slab's far face, which DFT holds as they are. r²SCAN+rVV10 in our DFT code (PAW, 480 eV, dipole correction) relaxed up to 6 Å on each side of the interface, and the same atoms of each slab alone, for up to three pairs of endings. The values are those of the pair with the highest work of separation less the cost of its two cuts, which is the potential's less what the bare slabs gain in DFT. Band edges are those of the unstrained bulk crystals in HSE06, plus any spin–orbit shift from r²SCAN in VASP, lined up by the atoms' potentials in each slab's middle, and followed to the interface along any field there.", "check_against_measurements": {"summary": "The barriers were compared with published measurements on 249 pairs, whatever face was measured and with a pair's two barriers related by its measured gap, and were 0.45 eV off for electrons and 0.53 for holes (root mean square), with the largest misses on wide gaps. Their differences between two substrates under one metal beat predicting none, though for electrons only narrowly without the gaps of over 5 eV, but those between two metals on one substrate didn't: they were 0.44 eV off against 0.38, though 70% of those measured at 0.2 eV or more had the right sign. The works were compared with those of 62 pairs, mostly from liquid drops on ceramics or glass and then raised by 28% (the median by which the solid metals' calculated surface energies exceed their liquids' measured surface tensions), and were 0.76 J/m² too high on average, most of all on nitrides, SiC and diamond, and their differences were worse than predicting none (1.04 against 0.54 J/m²). The dipole is unchecked. Where two metals' barriers were calculated to differ by 0.65 eV or more, the measured difference was typically a third of that, so a ranking of metals is the calculation's, and may not hold in real contacts. The 25 electron barriers that were calculated at 0.6 eV or less, with 1.5 eV or more for holes, were 0.5 eV too low on average. About a fifth of the library was added after this comparison: most of its magnets, ordered alloys and semimetals, every crystal of over 24 atoms, and those with Pr, Nd or a noble gas. Eleven electron barriers with those metals, seven of them Cr's, were then 0.77 eV off, or 0.43 without Cr on BN, which was 2.2 eV too low. Three more were stopped unfinished.", "properties": {"electron barrier": {"bar": "missed, with an error in a change of substrate of 0.63 eV, against a bar of 0.40 and 1.31 for predicting no change", "least_change_taken_as_resolved": "0.65 eV"}, "hole barrier": {"bar": "missed, with an error in a change of substrate of 0.80 eV, against a bar of 0.40 and 1.71 for predicting no change", "least_change_taken_as_resolved": "0.8 eV"}}, "failed": {"a barrier's change between two metals on one substrate": "an error of 0.44 eV, against a bar of 0.40 and 0.38 for predicting no change", "work of separation": "an error in a change of 1.04 J/m², against a bar of 0.45 and 0.54 for predicting no change"}}, "known_limit": "Against measurements of liquid metals on crystals with a gap, this method's works of separation did worse than predicting no change. They are those of ideal, clean faces, and can be many times the measured ones, above all on diamond, SiC and nitrides.", "warnings": ["Only those faces of CaB₂O₄ that have small cells were tried, so it may have one of lower energy.", "Only those faces of V₆C₅ that have small cells were tried, so it may have one of lower energy.", "Nothing tests how far the two crystals would react in time, or whether this interface could be grown. Other faces, endings or oxygen contents can give very different values."], "caution": "Some of these results are doubtful; see the notes after them.", "substrate": {"formula": "CaB2O4", "space_group": "Pbcn", "lattice_lengths_A": [11.622, 4.276, 6.104], "face": "(101)", "cells_in_the_ending": 1, "outer_planes_before_relaxing": "O, BO at 0.4 Å, BO₂ at 0.9 Å, Ca₂ at 1.4 Å (the cut goes through a plane of BO₂, and leaves it partly filled, with BO)", "on_the_relaxed_bare_face": "each element's outermost atom lies at a depth of 0.0 Å for O, 0.3 Å for B and 1.5 Å for Ca", "hse06_gap_eV": 7.22, "r2scan_rvv10_gap_without_spin_orbit_coupling_eV": 5.96, "spin_orbit_coupling_included": false, "bare_ionisation_energy_eV": 8.23, "bare_electron_affinity_eV": 1.01}, "film": {"formula": "V6C5", "space_group": "P3_112", "lattice_lengths_A": [5.075, 5.075, 14.283], "face": "(0001)", "cells_in_the_ending": 1, "outer_planes_before_relaxing": "C, V₃ at 1.2 Å, C₃ at 2.4 Å (the cut goes through a plane of C₂, and leaves it partly filled, with C)", "on_the_relaxed_bare_face": "each element's outermost atom lies at a depth of 0.0 Å for C and 1.1 Å for V", "note": "The lattice lengths are the unstrained crystal's, and the bare levels the strained film's.", "bare_work_function_eV": 5.46}, "fit": "5 cells of V₆C₅(0001) on 2 of CaB₂O₄(101), with [1-100] along [010], in 112.3 Å² and 361 atoms; the film is strained by +3.5% and −2.7% in the plane and −0.1% along its normal", "values": {"electron_barrier_eV": 3.12, "hole_barrier_eV": 4.1, "work_of_separation_J_per_m2": 0.98, "shortest_distance_across_A": 1.41, "interface_dipole_eV": 1.34}, "standard_errors": {}, "definitions": {"electron_barrier_eV": "The substrate's conduction edge less the Fermi level.", "hole_barrier_eV": "The Fermi level less the substrate's valence edge.", "work_of_separation_J_per_m2": "The energy to part the interface into two relaxed slabs, with the film still strained.", "shortest_distance_across_A": "The shortest distance between an atom of the substrate and one of the film.", "interface_dipole_eV": "How far joining raises the film's levels against the substrate's, from where a common vacuum level puts them."}, "search": ["the learned potential PET-MAD, with D3's dispersion, relaxed 32 placings, and has a work of separation of 1.23 J/m² for this one", "CaB₂O₄ ends, before relaxing and in one cell of its face, in O, BO at 0.4 Å, BO₂ at 0.9 Å, Ca₂ at 1.4 Å (the cut goes through a plane of BO₂, and leaves it partly filled, with BO)", "V₆C₅ ends, before relaxing and in one cell of its face, in C, V₃ at 1.2 Å, C₃ at 2.4 Å (the cut goes through a plane of C₂, and leaves it partly filled, with C)", "V₆C₅ is chiral, and the search may have laid it in either hand"], "other_endings": [], "bonding": "shortest distance across 1.41 Å (C–O, the film's atom first); contacts within 1.17 times their covalent radii and 0.7 Å of both atoms' shortest: C–O 0.9 per nm² at 1.41 Å, C–B 2.7 per nm² at 1.67–1.71 Å, V–O 8.0 per nm² at 2.03–2.50 Å, C–Ca 1.8 per nm² at 2.39–2.42 Å, V–B 0.9 per nm² at 2.65 Å, V–Ca 0.9 per nm² at 3.38 Å", "structure": {"cell_A": [[-8.553, 0.0, 0.0], [-4.276, -13.127, 0.0], [0.0, 0.0, 48.0]], "symbols": "O O B O O B Ca Ca B O O B O O O O B O O B Ca Ca B O O B O O O O B O O B Ca Ca B O O B O O O O B O O B Ca Ca B O O B O O O O B O O B Ca Ca B O O B O O O O B O O B Ca Ca B O O B O O O O B O O B Ca Ca B O O B O O O O B O O B Ca Ca B O O B O O O O B O O B Ca Ca B O O B O O O O B O O B Ca Ca B O O B O O O O B O O B Ca Ca B O O B O O O O B O O B Ca Ca B O O B O O O O B O O B Ca Ca B O O B O O O O B O O B Ca Ca B O O B O O C V V V C C C V V V C C V V V C C C V V V C C V V V C C C V V V C C V V V C C C V V V C C V V V C C C V V V C C V V V C C C V V V C C V V V C C C V V V C C V V V C C C V V V C C V V V C C C V V V C C V V V C C C V V V C C V V V C C C V V V C C V V V C C C V V V C C V V V C C C V V V C C V V V C C C V V V C C V V V C C C V V V C", "substrate_atoms": 196, "positions_from_the_learned_potential_A": [[-7.39, -8.44, 7.56], [-4.89, -6.91, 7.27], [-7.83, -7.21, 7.48], [-7.03, -6.05, 7.7], [-5.24, -2.64, 8.34], [-5.67, -6.1, 8.03], [-7.57, -3.89, 8.65], [-7.38, -10.14, 8.83], [-5.65, -1.58, 8.98], [-5.26, -5.29, 9.03], [-7.04, -1.44, 9.19], [-7.8, -0.33, 9.51], [-4.9, -0.55, 9.58], [-5.34, -9.97, 9.87], [-7.36, -12.23, 9.79], [-7.84, -8.67, 10.56], [-4.95, -8.82, 10.44], [-5.7, -7.78, 10.9], [-7.57, -3.94, 10.94], [-7.08, -7.63, 11.08], [-5.25, -5.27, 11.28], [-5.45, -11.9, 11.26], [-7.13, -2.95, 11.69], [-7.52, -6.56, 11.71], [-5.75, -2.86, 11.91], [-4.99, -1.77, 12.3], [-7.89, -1.98, 12.35], [-7.41, -11.43, 12.58], [-5.43, -0.58, 12.68], [-4.95, -10.04, 12.98], [-7.84, -10.26, 13.01], [-7.09, -9.17, 13.44], [-5.26, -5.41, 13.63], [-5.7, -9.07, 13.64], [-7.58, -6.74, 14.01], [-7.39, -0.18, 14.01], [-5.7, -4.41, 14.38], [-5.26, -8.07, 14.39], [-7.09, -4.31, 14.58], [-7.84, -3.22, 15.0], [-4.95, -3.44, 15.03], [-5.43, -12.86, 15.32], [-7.4, -2.04, 15.4], [-7.88, -11.46, 15.68], [-4.99, -11.68, 15.71], [-5.74, -10.59, 16.14], [-7.57, -6.83, 16.33], [-7.13, -10.49, 16.34], [-5.25, -8.16, 16.71], [-5.44, -1.6, 16.71], [-7.13, -5.83, 17.08], [-7.57, -9.49, 17.09], [-5.74, -5.73, 17.28], [-4.99, -4.64, 17.7], [-7.88, -4.86, 17.74], [-7.4, -1.15, 18.02], [-5.43, -3.46, 18.1], [-4.95, -12.88, 18.38], [-7.84, -13.1, 18.42], [-7.09, -12.01, 18.84], [-5.26, -8.25, 19.03], [-5.7, -11.91, 19.04], [-7.58, -9.58, 19.41], [-7.39, -3.02, 19.41], [-5.7, -7.25, 19.78], [-5.26, -10.91, 19.79], [-7.09, -7.15, 19.98], [-7.84, -6.06, 20.4], [-4.95, -6.28, 20.44], [-5.47, -2.63, 20.83], [-7.41, -4.89, 20.85], [-7.93, -1.19, 21.05], [-5.02, -1.42, 21.09], [-5.78, -0.31, 21.43], [-7.55, -9.75, 21.76], [-7.15, -0.25, 21.69], [-5.21, -11.08, 22.08], [-5.4, -4.5, 22.08], [-7.11, -8.67, 22.38], [-7.68, -12.45, 22.52], [-5.73, -8.58, 22.61], [-4.98, -7.5, 23.03], [-7.85, -7.59, 22.85], [-7.26, -4.02, 23.54], [-5.37, -6.36, 23.62], [-4.74, -2.93, 25.04], [-7.64, -2.82, 23.95], [-6.8, -1.81, 24.39], [-5.19, -11.65, 24.35], [-5.88, -2.16, 25.54], [-8.06, -12.75, 24.71], [-7.42, -5.95, 24.66], [-5.71, -10.76, 25.15], [-5.51, -0.86, 26.21], [-7.1, -10.51, 25.08], [-7.72, -9.34, 25.48], [-5.0, -10.04, 26.11], [-6.95, -8.15, 25.3], [-3.11, -8.44, 7.56], [-9.17, -6.91, 7.27], [-3.55, -7.21, 7.48], [-2.76, -6.05, 7.7], [-0.96, -2.64, 8.34], [-9.94, -6.1, 8.03], [-3.3, -3.89, 8.65], [-11.65, -10.14, 8.83], [-1.37, -1.58, 8.98], [-9.54, -5.29, 9.03], [-2.76, -1.44, 9.19], [-3.52, -0.33, 9.51], [-0.62, -0.55, 9.58], [-9.61, -9.97, 9.87], [-11.63, -12.23, 9.79], [-3.57, -8.67, 10.56], [-9.22, -8.82, 10.44], [-9.98, -7.78, 10.9], [-3.29, -3.94, 10.94], [-2.81, -7.63, 11.08], [-9.53, -5.27, 11.28], [-9.73, -11.9, 11.26], [-2.86, -2.95, 11.69], [-3.24, -6.56, 11.71], [-1.47, -2.86, 11.91], [-0.72, -1.77, 12.3], [-3.61, -1.98, 12.35], [-11.68, -11.43, 12.58], [-1.16, -0.58, 12.68], [-9.22, -10.04, 12.98], [-3.56, -10.26, 13.01], [-11.36, -9.17, 13.44], [-9.54, -5.41, 13.63], [-9.98, -9.07, 13.64], [-3.3, -6.74, 14.01], [-3.11, -0.18, 14.01], [-9.98, -4.41, 14.38], [-9.54, -8.07, 14.39], [-2.81, -4.31, 14.58], [-3.56, -3.22, 15.0], [-9.22, -3.44, 15.03], [-9.7, -12.86, 15.32], [-3.13, -2.04, 15.4], [-12.16, -11.46, 15.68], [-9.27, -11.68, 15.71], [-10.02, -10.59, 16.14], [-3.29, -6.83, 16.33], [-11.41, -10.49, 16.34], [-9.53, -8.16, 16.71], [-1.16, -1.6, 16.71], [-2.85, -5.83, 17.08], [-3.29, -9.49, 17.09], [-10.02, -5.73, 17.28], [-9.27, -4.64, 17.7], [-3.61, -4.86, 17.74], [-3.13, -1.15, 18.02], [-1.15, -3.46, 18.1], [-9.22, -12.88, 18.38], [-12.11, -13.1, 18.42], [-11.36, -12.01, 18.84], [-9.54, -8.25, 19.03], [-9.98, -11.91, 19.04], [-3.3, -9.58, 19.41], [-3.11, -3.02, 19.41], [-9.98, -7.25, 19.78], [-9.54, -10.91, 19.79], [-2.81, -7.15, 19.98], [-3.56, -6.06, 20.4], [-9.22, -6.28, 20.44], [-1.2, -2.59, 20.77], [-3.14, -4.89, 20.87], [-3.64, -1.21, 21.03], [-0.76, -1.39, 21.11], [-1.52, -0.3, 21.51], [-3.24, -9.75, 21.75], [-2.91, -0.25, 21.71], [-9.6, -11.01, 22.09], [-9.73, -4.39, 22.12], [-2.83, -8.67, 22.39], [-11.84, -12.43, 22.51], [-9.99, -8.49, 22.51], [-9.23, -7.45, 22.98], [-3.6, -7.61, 22.85], [-3.19, -4.02, 23.61], [-9.62, -6.31, 23.6], [-9.04, -2.54, 23.85], [-3.53, -2.98, 24.38], [-2.65, -1.87, 24.57], [-9.82, -11.27, 24.49], [-1.26, -1.89, 24.8], [-11.73, -12.69, 24.8], [-3.14, -6.1, 24.57], [-10.23, -10.22, 25.31], [-0.7, -1.29, 25.85], [-11.38, -9.4, 24.79], [-3.56, -9.48, 25.98], [-9.05, -9.26, 25.75], [-3.8, -8.16, 26.67], [-8.29, -0.25, 40.73], [-8.26, -1.81, 39.64], [-6.95, -9.95, 39.63], [-5.34, -12.58, 39.52], [-6.84, -11.62, 38.52], [-1.14, -1.12, 38.53], [-3.99, -11.62, 38.55], [-5.41, -10.62, 37.39], [-2.65, -0.32, 37.37], [-8.17, -0.32, 37.28], [-8.23, -1.99, 36.14], [-6.85, -9.87, 36.14], [-1.14, -1.25, 34.93], [-3.88, -11.5, 34.93], [-6.93, -11.52, 34.85], [-5.42, -10.74, 33.75], [-8.26, -0.22, 33.76], [-2.55, -0.21, 33.77], [-5.32, -12.54, 32.67], [-6.83, -9.7, 32.6], [-8.37, -2.08, 32.57], [-1.11, -1.09, 31.35], [-4.03, -11.62, 31.37], [-8.35, -0.15, 30.08], [-2.56, -0.37, 30.14], [-5.37, -10.63, 30.17], [-5.43, -12.44, 28.98], [-8.26, -1.93, 28.88], [-6.86, -9.8, 28.94], [-6.9, -11.67, 28.04], [-3.92, -11.43, 27.95], [-1.25, -0.92, 27.71], [-6.99, -13.05, 26.8], [-4.01, -2.87, 40.73], [-3.99, -4.44, 39.64], [-11.23, -12.57, 39.63], [-5.34, -2.08, 39.52], [-6.84, -1.11, 38.52], [-5.42, -3.75, 38.53], [-3.99, -1.11, 38.55], [-5.41, -0.12, 37.39], [-6.93, -2.94, 37.37], [-3.9, -2.95, 37.28], [-3.96, -4.62, 36.14], [-11.12, -12.49, 36.14], [-5.42, -3.88, 34.93], [-3.88, -1.0, 34.93], [-6.93, -1.02, 34.85], [-5.42, -0.24, 33.75], [-3.99, -2.85, 33.76], [-6.83, -2.83, 33.77], [-5.32, -2.04, 32.67], [-11.11, -12.32, 32.6], [-4.1, -4.7, 32.57], [-5.39, -3.7, 31.37], [-4.01, -1.1, 31.37], [-4.06, -2.73, 30.14], [-6.83, -2.96, 30.18], [-5.35, -0.15, 30.15], [-5.41, -1.97, 29.0], [-3.97, -4.61, 29.03], [-11.12, -12.48, 28.92], [-6.74, -1.21, 27.91], [-3.98, -0.92, 27.8], [-5.44, -3.7, 27.93], [-6.77, -2.99, 26.65], [-4.01, -8.12, 40.73], [-3.99, -9.69, 39.64], [-6.95, -4.7, 39.63], [-5.34, -7.33, 39.52], [-6.84, -6.36, 38.52], [-5.42, -9.0, 38.53], [-3.99, -6.36, 38.55], [-5.41, -5.37, 37.39], [-6.93, -8.2, 37.37], [-3.9, -8.2, 37.28], [-3.96, -9.87, 36.14], [-6.85, -4.62, 36.14], [-5.42, -9.13, 34.93], [-3.88, -6.25, 34.93], [-6.93, -6.27, 34.85], [-5.42, -5.49, 33.75], [-3.99, -8.1, 33.76], [-6.83, -8.08, 33.77], [-5.32, -7.29, 32.67], [-6.83, -4.45, 32.6], [-4.1, -9.95, 32.57], [-5.4, -8.95, 31.4], [-4.01, -6.34, 31.39], [-4.09, -8.0, 30.21], [-6.83, -8.22, 30.18], [-5.31, -5.39, 30.15], [-5.41, -7.17, 29.03], [-4.01, -9.8, 29.09], [-6.81, -4.6, 28.99], [-6.87, -6.43, 28.01], [-3.83, -6.39, 27.87], [-5.44, -8.8, 27.86], [-6.88, -7.86, 26.66], [-8.29, -5.5, 40.73], [-8.26, -7.06, 39.64], [-2.67, -2.07, 39.63], [-9.62, -4.7, 39.52], [-2.56, -3.74, 38.52], [-9.7, -6.37, 38.53], [-8.27, -3.74, 38.55], [-1.14, -2.74, 37.39], [-2.65, -5.57, 37.37], [-8.17, -5.57, 37.28], [-8.23, -7.24, 36.14], [-2.57, -1.99, 36.14], [-9.7, -6.5, 34.93], [-8.16, -3.62, 34.93], [-2.65, -3.65, 34.85], [-1.14, -2.87, 33.75], [-8.26, -5.47, 33.76], [-2.55, -5.46, 33.77], [-9.6, -4.67, 32.67], [-2.55, -1.82, 32.6], [-8.37, -7.33, 32.57], [-9.66, -6.32, 31.4], [-8.3, -3.7, 31.37], [-8.34, -5.35, 30.2], [-2.56, -5.58, 30.21], [-1.04, -2.72, 30.06], [-9.68, -4.53, 29.03], [-8.26, -7.2, 29.04], [-2.57, -1.94, 28.81], [-2.59, -3.88, 27.99], [-8.07, -3.66, 27.84], [-9.7, -6.15, 27.92], [-2.49, -5.39, 26.79], [-8.29, -10.75, 40.73], [-8.26, -12.31, 39.64], [-2.67, -7.32, 39.63], [-9.62, -9.95, 39.52], [-11.11, -8.99, 38.52], [-9.7, -11.62, 38.53], [-8.27, -8.99, 38.55], [-9.69, -7.99, 37.39], [-11.2, -10.82, 37.37], [-8.17, -10.83, 37.28], [-8.23, -12.49, 36.14], [-2.57, -7.24, 36.14], [-9.7, -11.75, 34.93], [-8.16, -8.87, 34.93], [-11.2, -8.9, 34.85], [-9.7, -8.12, 33.75], [-8.26, -10.73, 33.76], [-11.11, -10.71, 33.77], [-9.6, -9.92, 32.67], [-2.55, -7.07, 32.6], [-8.37, -12.58, 32.57], [-9.67, -11.59, 31.39], [-8.29, -8.96, 31.39], [-8.34, -10.61, 30.2], [-11.13, -10.86, 30.22], [-9.6, -8.0, 30.16], [-9.69, -9.8, 29.08], [-8.29, -12.45, 29.04], [-2.52, -7.17, 29.03], [-11.17, -8.98, 28.14], [-8.24, -8.88, 27.89], [-9.8, -11.42, 27.98], [-11.08, -10.59, 26.75]], "relaxed_positions_A": [[-7.39, -8.44, 7.56], [-4.89, -6.91, 7.27], [-7.83, -7.21, 7.48], [-7.03, -6.05, 7.7], [-5.24, -2.64, 8.34], [-5.67, -6.1, 8.03], [-7.57, -3.89, 8.65], [-7.38, -10.14, 8.83], [-5.65, -1.58, 8.98], [-5.26, -5.29, 9.03], [-7.04, -1.44, 9.19], [-7.8, -0.33, 9.51], [-4.9, -0.55, 9.58], [-5.34, -9.97, 9.87], [-7.36, -12.23, 9.79], [-7.84, -8.67, 10.56], [-4.95, -8.82, 10.44], [-5.7, -7.78, 10.9], [-7.57, -3.94, 10.94], [-7.08, -7.63, 11.08], [-5.25, -5.27, 11.28], [-5.45, -11.9, 11.26], [-7.13, -2.95, 11.69], [-7.52, -6.56, 11.71], [-5.75, -2.86, 11.91], [-4.99, -1.77, 12.3], [-7.89, -1.98, 12.35], [-7.41, -11.43, 12.58], [-5.43, -0.58, 12.68], [-4.95, -10.04, 12.98], [-7.84, -10.26, 13.01], [-7.09, -9.17, 13.44], [-5.26, -5.41, 13.63], [-5.7, -9.07, 13.64], [-7.58, -6.74, 14.01], [-7.39, -0.18, 14.01], [-5.7, -4.41, 14.38], [-5.26, -8.07, 14.39], [-7.09, -4.31, 14.58], [-7.84, -3.22, 15.0], [-4.95, -3.44, 15.03], [-5.43, -12.86, 15.32], [-7.4, -2.04, 15.4], [-7.88, -11.46, 15.68], [-4.99, -11.68, 15.71], [-5.74, -10.59, 16.14], [-7.57, -6.83, 16.33], [-7.13, -10.49, 16.34], [-5.25, -8.16, 16.71], [-5.44, -1.6, 16.71], [-7.13, -5.83, 17.08], [-7.57, -9.49, 17.09], [-5.74, -5.73, 17.28], [-4.99, -4.64, 17.7], [-7.88, -4.86, 17.74], [-7.4, -1.15, 18.02], [-5.43, -3.46, 18.1], [-4.95, -12.88, 18.38], [-7.84, -13.1, 18.42], [-7.09, -12.01, 18.84], [-5.26, -8.25, 19.03], [-5.7, -11.91, 19.04], [-7.58, -9.58, 19.41], [-7.39, -3.02, 19.41], [-5.7, -7.25, 19.78], [-5.26, -10.91, 19.79], [-7.09, -7.15, 19.98], [-7.84, -6.06, 20.4], [-4.95, -6.28, 20.44], [-5.46, -2.64, 20.79], [-7.4, -4.89, 20.82], [-7.93, -1.19, 21.01], [-5.02, -1.42, 21.07], [-5.78, -0.31, 21.4], [-7.56, -9.75, 21.73], [-7.15, -0.25, 21.67], [-5.21, -11.08, 22.1], [-5.41, -4.46, 22.15], [-7.12, -8.67, 22.35], [-7.68, -12.46, 22.51], [-5.73, -8.57, 22.56], [-4.99, -7.49, 22.99], [-7.86, -7.6, 22.84], [-7.34, -4.03, 23.49], [-5.39, -6.36, 23.58], [-4.82, -2.91, 24.79], [-7.71, -2.81, 23.89], [-6.87, -1.8, 24.33], [-5.16, -11.64, 24.32], [-5.89, -2.16, 25.45], [-8.11, -12.78, 24.72], [-7.41, -5.95, 24.7], [-5.72, -10.77, 25.12], [-5.51, -0.88, 26.12], [-7.11, -10.52, 25.0], [-7.74, -9.35, 25.33], [-5.01, -10.05, 26.11], [-6.96, -8.17, 25.28], [-3.11, -8.44, 7.56], [-9.17, -6.91, 7.27], [-3.55, -7.21, 7.48], [-2.76, -6.05, 7.7], [-0.96, -2.64, 8.34], [-9.94, -6.1, 8.03], [-3.3, -3.89, 8.65], [-11.65, -10.14, 8.83], [-1.37, -1.58, 8.98], [-9.54, -5.29, 9.03], [-2.76, -1.44, 9.19], [-3.52, -0.33, 9.51], [-0.62, -0.55, 9.58], [-9.61, -9.97, 9.87], [-11.63, -12.23, 9.79], [-3.57, -8.67, 10.56], [-9.22, -8.82, 10.44], [-9.98, -7.78, 10.9], [-3.29, -3.94, 10.94], [-2.81, -7.63, 11.08], [-9.53, -5.27, 11.28], [-9.73, -11.9, 11.26], [-2.86, -2.95, 11.69], [-3.24, -6.56, 11.71], [-1.47, -2.86, 11.91], [-0.72, -1.77, 12.3], [-3.61, -1.98, 12.35], [-11.68, -11.43, 12.58], [-1.16, -0.58, 12.68], [-9.22, -10.04, 12.98], [-3.56, -10.26, 13.01], [-11.36, -9.17, 13.44], [-9.54, -5.41, 13.63], [-9.98, -9.07, 13.64], [-3.3, -6.74, 14.01], [-3.11, -0.18, 14.01], [-9.98, -4.41, 14.38], [-9.54, -8.07, 14.39], [-2.81, -4.31, 14.58], [-3.56, -3.22, 15.0], [-9.22, -3.44, 15.03], [-9.7, -12.86, 15.32], [-3.13, -2.04, 15.4], [-12.16, -11.46, 15.68], [-9.27, -11.68, 15.71], [-10.02, -10.59, 16.14], [-3.29, -6.83, 16.33], [-11.41, -10.49, 16.34], [-9.53, -8.16, 16.71], [-1.16, -1.6, 16.71], [-2.85, -5.83, 17.08], [-3.29, -9.49, 17.09], [-10.02, -5.73, 17.28], [-9.27, -4.64, 17.7], [-3.61, -4.86, 17.74], [-3.13, -1.15, 18.02], [-1.15, -3.46, 18.1], [-9.22, -12.88, 18.38], [-12.11, -13.1, 18.42], [-11.36, -12.01, 18.84], [-9.54, -8.25, 19.03], [-9.98, -11.91, 19.04], [-3.3, -9.58, 19.41], [-3.11, -3.02, 19.41], [-9.98, -7.25, 19.78], [-9.54, -10.91, 19.79], [-2.81, -7.15, 19.98], [-3.56, -6.06, 20.4], [-9.22, -6.28, 20.44], [-1.21, -2.6, 20.75], [-3.13, -4.89, 20.84], [-3.64, -1.21, 21.01], [-0.76, -1.4, 21.1], [-1.52, -0.3, 21.49], [-3.25, -9.74, 21.72], [-2.91, -0.25, 21.71], [-9.61, -11.01, 22.11], [-9.75, -4.38, 22.18], [-2.83, -8.68, 22.38], [-11.84, -12.42, 22.47], [-10.0, -8.5, 22.5], [-9.24, -7.46, 22.98], [-3.61, -7.6, 22.81], [-3.14, -4.06, 23.6], [-9.64, -6.34, 23.59], [-9.1, -2.52, 23.76], [-3.53, -2.99, 24.32], [-2.68, -1.88, 24.58], [-9.84, -11.29, 24.45], [-1.29, -1.87, 24.76], [-11.77, -12.73, 24.8], [-3.16, -6.15, 24.6], [-10.25, -10.23, 25.26], [-0.67, -1.26, 25.77], [-11.4, -9.41, 24.74], [-3.57, -9.45, 25.95], [-9.06, -9.25, 25.63], [-3.8, -8.15, 26.62], [-8.29, -0.19, 40.73], [-8.26, -1.75, 39.65], [-6.95, -9.89, 39.63], [-5.34, -12.52, 39.53], [-6.83, -11.56, 38.52], [-1.14, -1.06, 38.53], [-3.99, -11.55, 38.55], [-5.41, -10.56, 37.39], [-2.65, -0.26, 37.38], [-8.17, -0.26, 37.29], [-8.23, -1.93, 36.14], [-6.84, -9.81, 36.14], [-1.14, -1.19, 34.93], [-3.88, -11.44, 34.94], [-6.92, -11.46, 34.85], [-5.42, -10.68, 33.75], [-8.26, -0.16, 33.76], [-2.55, -0.15, 33.78], [-5.32, -12.48, 32.67], [-6.83, -9.64, 32.61], [-8.37, -2.02, 32.57], [-1.11, -1.04, 31.36], [-4.03, -11.56, 31.38], [-8.35, -0.09, 30.08], [-2.56, -0.33, 30.15], [-5.35, -10.58, 30.15], [-5.43, -12.4, 28.96], [-8.23, -1.89, 28.88], [-6.88, -9.77, 28.95], [-6.91, -11.62, 28.02], [-3.92, -11.4, 27.91], [-1.23, -0.88, 27.69], [-6.97, -13.07, 26.8], [-4.01, -2.81, 40.73], [-3.98, -4.38, 39.65], [-11.22, -12.51, 39.63], [-5.34, -2.02, 39.53], [-6.83, -1.05, 38.52], [-5.42, -3.68, 38.53], [-3.99, -1.05, 38.55], [-5.41, -0.06, 37.39], [-6.92, -2.88, 37.38], [-3.89, -2.89, 37.29], [-3.95, -4.56, 36.14], [-11.12, -12.43, 36.14], [-5.42, -3.82, 34.93], [-3.88, -0.94, 34.94], [-6.92, -0.96, 34.85], [-5.42, -0.18, 33.75], [-3.98, -2.79, 33.76], [-6.83, -2.77, 33.78], [-5.32, -1.98, 32.67], [-11.1, -12.26, 32.61], [-4.09, -4.64, 32.57], [-5.39, -3.65, 31.38], [-4.01, -1.05, 31.37], [-4.06, -2.7, 30.14], [-6.83, -2.91, 30.16], [-5.35, -0.09, 30.14], [-5.41, -1.93, 28.98], [-3.95, -4.54, 29.03], [-11.12, -12.41, 28.94], [-6.74, -1.12, 27.9], [-3.98, -0.92, 27.81], [-5.44, -3.67, 27.9], [-6.75, -2.99, 26.61], [-4.01, -8.06, 40.73], [-3.98, -9.63, 39.65], [-6.95, -4.64, 39.63], [-5.34, -7.27, 39.53], [-6.83, -6.3, 38.52], [-5.42, -8.94, 38.53], [-3.99, -6.3, 38.55], [-5.41, -5.31, 37.39], [-6.92, -8.13, 37.38], [-3.89, -8.14, 37.29], [-3.95, -9.81, 36.14], [-6.84, -4.56, 36.14], [-5.42, -9.07, 34.93], [-3.88, -6.19, 34.94], [-6.92, -6.21, 34.85], [-5.42, -5.43, 33.75], [-3.98, -8.04, 33.76], [-6.83, -8.02, 33.78], [-5.32, -7.23, 32.67], [-6.83, -4.39, 32.61], [-4.09, -9.89, 32.57], [-5.4, -8.91, 31.39], [-4.01, -6.29, 31.39], [-4.08, -7.96, 30.18], [-6.83, -8.19, 30.16], [-5.31, -5.33, 30.15], [-5.41, -7.15, 29.02], [-4.0, -9.76, 29.05], [-6.81, -4.55, 28.98], [-6.83, -6.39, 28.0], [-3.86, -6.22, 27.86], [-5.46, -8.83, 27.85], [-6.86, -7.8, 26.64], [-8.29, -5.44, 40.73], [-8.26, -7.0, 39.65], [-2.67, -2.01, 39.63], [-9.62, -4.64, 39.53], [-2.56, -3.68, 38.52], [-9.69, -6.31, 38.53], [-8.27, -3.68, 38.55], [-1.14, -2.68, 37.39], [-2.65, -5.51, 37.38], [-8.17, -5.51, 37.29], [-8.23, -7.18, 36.14], [-2.57, -1.93, 36.14], [-9.69, -6.44, 34.93], [-8.15, -3.56, 34.94], [-2.65, -3.59, 34.85], [-1.14, -2.81, 33.75], [-8.26, -5.41, 33.76], [-2.55, -5.4, 33.78], [-9.59, -4.61, 32.67], [-2.55, -1.76, 32.61], [-8.37, -7.27, 32.57], [-9.66, -6.27, 31.4], [-8.29, -3.65, 31.37], [-8.34, -5.3, 30.18], [-2.55, -5.55, 30.19], [-1.02, -2.67, 30.06], [-9.68, -4.49, 29.01], [-8.25, -7.16, 29.03], [-2.55, -1.87, 28.87], [-2.57, -3.77, 27.98], [-8.09, -3.6, 27.83], [-9.7, -6.13, 27.91], [-2.51, -5.37, 26.79], [-8.29, -10.69, 40.73], [-8.26, -12.25, 39.65], [-2.67, -7.26, 39.63], [-9.62, -9.89, 39.53], [-11.11, -8.93, 38.52], [-9.69, -11.56, 38.53], [-8.27, -8.93, 38.55], [-9.69, -7.93, 37.39], [-11.2, -10.76, 37.38], [-8.17, -10.77, 37.29], [-8.23, -12.43, 36.14], [-2.57, -7.18, 36.14], [-9.69, -11.69, 34.93], [-8.15, -8.81, 34.94], [-11.2, -8.84, 34.85], [-9.69, -8.06, 33.75], [-8.26, -10.67, 33.76], [-11.11, -10.65, 33.78], [-9.59, -9.86, 32.67], [-2.55, -7.01, 32.61], [-8.37, -12.52, 32.57], [-9.68, -11.55, 31.39], [-8.28, -8.92, 31.39], [-8.35, -10.56, 30.19], [-11.13, -10.81, 30.2], [-9.59, -7.95, 30.16], [-9.71, -9.76, 29.07], [-8.28, -12.42, 29.03], [-2.53, -7.12, 29.02], [-11.16, -8.9, 28.09], [-8.28, -8.81, 27.87], [-9.78, -11.37, 27.95], [-11.07, -10.57, 26.71]], "largest_force_eV_per_A": 0.028}, "notes_on_the_results": {"warnings": ["CaB₂O₄'s bare levels, and so the dipole, are those of its partly filled plane, and may be far from a real surface's. So may the line-up, where the crystals hardly bond."]}, "run_times": ["structure search with the learned potential PET-MAD and D3 (361 atoms): 1,304 s on 16 vCPUs (Intel Xeon).", "r²SCAN+rVV10 potentials and edges of a bulk crystal in our DFT code (28 atoms): 9 s on 16 vCPUs (AMD EPYC).", "HSE06 band edges of a bulk crystal in our DFT code (28 atoms): 10 s on 60 vCPUs (AMD EPYC).", "r²SCAN+rVV10 relaxation of a slab in our DFT code, 3 runs (165 to 361 atoms): 321 to 1,880 s each on 16 vCPUs (AMD EPYC, Intel Xeon).", "r²SCAN+rVV10 single point of a slab in our DFT code (361 atoms): 887 s on 60 vCPUs (Intel Xeon).", "r²SCAN+rVV10 single point of a slab in our DFT code, 2 runs (165 to 196 atoms): 237 to 260 s each on 16 vCPUs (AMD EPYC)."]}